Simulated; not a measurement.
{"formula": "CaSc5", "space_group": "Cm", "property": "magnetic ground state among collinear orders", "method": {"name": "r²SCAN", "program": "dft", "known_error": "On metals with no moment on V to Ni or in an f shell in our tests, it told rightly whether a magnet has a net moment or is an antiferromagnet in 4 of 7, gave moments to 7 of 18 that have no magnetic order, and made weak magnets' moments several times too large. Its competing phases and elements may have used any of our builds. Put on one zero, their energies agreed within 0.13 meV per atom in nine of ten, but about one magnetic run in fifty ended in another state."}, "notes": ["The moments are spins alone, and a site's is that within a sphere whose radius is about 0.4 of its atom's shortest bond.", "A label such as Sc1 counts that element's sites, in the structure's order.", "r²SCAN can give a metal moments that are too large, or that the real one lacks, and can choose the wrong order."], "caution": "Some of these results are doubtful; see the notes after them.", "values": {"magnetic_order": "antiferromagnetic", "kind_of_order_is_decided_in_this_method": true, "net_moment_μB_per_formula_unit": 0.0, "site_moments_μB": {"Ca": [0.12, -0.12], "Sc1": [0.38, -0.38], "Sc2": [0.32, -0.32], "Sc3": [0.45, -0.45], "Sc4": [0.12, -0.12], "Sc5": [0.41, -0.41]}, "list_of_orders": [{"order": "the ground state's order (spins opposed in all of the Sc2–Sc3 pairs at 3.18 Å, none of the Sc3–Sc5 pairs at 3.38 Å, all of the Sc1–Sc2 pairs at 3.44 Å, all of the Sc2–Sc5 pairs at 4.89 Å and none of the Sc1–Sc5 pairs at 5.79 Å)", "energy_meV_per_magnetic_atom": -4.8}, {"order": "parallel spins", "energy_meV_per_magnetic_atom": 0}, {"order": "spins opposed in all of the Sc2–Sc3 pairs at 3.18 Å, all of the Sc3–Sc5 pairs at 3.38 Å, all of the Sc1–Sc2 pairs at 3.44 Å, all of the Sc2–Sc5 pairs at 4.89 Å and all of the Sc1–Sc5 pairs at 5.79 Å", "energy_meV_per_magnetic_atom": 4.3}]}, "structure": {"cell": {"a": 12.469, "b": 3.362, "c": 8.004, "beta": 105.39}, "sites": [["Ca", "2a", 0, 0, 0], ["Sc", "2a", 0.0571, 0, 0.601], ["Sc", "2a", 0.3255, 0, 0.6572], ["Sc", "2a", 0.3783, 0, 0.2891], ["Sc", "2a", 0.6689, 0, 0.3449], ["Sc", "2a", 0.7274, 0, 0.9351]], "relaxed_in": "r²SCAN", "starting_structure": "a guess, made by putting other elements into a known structure and scaling its cell"}, "ground_state": {"method": "r²SCAN", "program": "dft", "energy_above_hull_meV_per_atom": 104}, "notes_on_the_results": {"notes": ["By their coarse meshes of k-points, the list's energies can be several meV off.", "Spins are opposed in all of the Sc2–Sc3 pairs at 3.18 Å and in none of the Sc1–Sc2 pairs at 3.26 Å.", "This is the lowest state found from 34 collinear starts. The list's distances and energies, per magnetic atom, are from rougher runs with fewer k-points, on the structure relaxed from parallel spins. With the two compared states relaxed and with the full k-points, this state lies 6.0 meV per magnetic atom below parallel spins. The list leaves out further states, from +6.3 up. The atoms that count as magnetic here are 4/5 of the Sc."]}}